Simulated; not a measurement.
{"formula": "LaRuZn2", "space_group": "Pnma", "property": "Bader charges", "method": {"name": "r²SCAN, with Bader's analysis of the density", "program": "our DFT code", "known_error": "In our tests on over 100 crystals, our DFT code's and VASP's mean charges of an element differed by 0.01 e in the median, and by about 0.3 e at most, in perchlorates, where our DFT code's match a calculation with all the electrons."}, "notes": ["A Bader charge is not an oxidation state: in a salt it's usually smaller, and in an alloy it also counts how the atoms share the space.", "Our own script averages the atoms' charges, and gives any maximum of the density on a bond between two like atoms of a non-metal or metalloid to those atoms.", "Electrons between the atoms, as in an electride, count as an atom's unless the density has a maximum there."], "values": {"mean_charges_e": {"La": 1.31, "Ru": -1.02, "Zn": -0.15}, "mean_basin_volumes_Å3": {"La": 22.6, "Ru": 21.7, "Zn": 17.0}}, "structure": {"cell": {"a": 7.643, "b": 7.174, "c": 5.705}, "sites": [["La", "4c", 0.0515, 0.25, 0.0798], ["Ru", "4c", 0.3617, 0.25, 0.8227], ["Zn", "8d", 0.1483, 0.0588, 0.5733]], "relaxed_in": "r²SCAN", "starting_structure": "a guess, made by putting other elements into another crystal's structure, and relaxing or resizing it with learned potentials"}, "ground_state": {"method": "r²SCAN", "program": "our DFT code", "energy_above_hull_meV_per_atom": 0, "magnetic_order": "none"}, "run_times": {"this_property": ["Our DFT code, r²SCAN single point with Bader charges (16 atoms, 300 k-points): 24 s on 16 vCPUs (AMD EPYC)."]}}